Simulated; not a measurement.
{"material": "F-43m SiGe(110) on Fd-3m Ge(110)", "family": "junctions of semiconductors and insulators", "design": {"substrate": "Ge", "film": "SiGe", "fit": 1}, "method": "One abrupt interface between two stoichiometric slabs in vacuum, at 0 K, with the film strained to the substrate. Each crystal was relaxed beforehand in r²SCAN+rVV10 in VASP. The learned potential PET-MAD ranked its faces and endings, and with D3 chose the arrangement, and but for a ferromagnet set the film's thinning and inner displacements and each slab's far face, which DFT holds as they are. r²SCAN+rVV10 in our DFT code (PAW, 480 eV, dipole correction) relaxed up to 6 Å on each side of the interface, and the same atoms of each slab alone, for up to three pairs of endings. The values are those of the pair with the highest work of separation less what its two cuts cost in the potential. Band edges are those of the unstrained bulk crystals in HSE06, plus any spin–orbit shift from r²SCAN in VASP, lined up by the atoms' potentials in each slab's middle, and followed to the interface along any field there.", "check_against_measurements": {"summary": "The valence offsets were compared with published measurements on 103 pairs, whatever face was measured, and the conduction offsets on 40, many of them derived from measured gaps. They were 0.91 and 0.93 eV off (root mean square). Half of the valence offsets were within 0.38 eV, but 19 missed by over 1 eV, and the worst by 3.9 eV. Sorted afterwards, those with a face that is said to be made neutral by a partly filled plane, or with a warning of a field, did no better than predicting no change, and those with a gap of over 6 eV were about 1.2 eV off. The work and the dipole are unchecked. About a fifth of the library was added after this comparison: most of its magnets, ordered alloys and semimetals, every crystal of over 24 atoms, and those with Pr, Nd or a noble gas.", "properties": {"valence offset": {"bar": "missed, with a mean error in a change of 0.92 eV, against a bar of 0.35 and 1.76 for predicting no change", "least_change_taken_as_resolved": "0.95 eV"}, "conduction offset": {"bar": "missed, with a mean error in a change of 0.70 eV, against a bar of 0.35 and 1.42 for predicting no change", "least_change_taken_as_resolved": "0.95 eV"}}}, "known_limit": "Our DFT code often warns that a k-mesh, which is shifted off Γ, lacks the crystal's symmetry. For 107 bulk crystals with that warning, the HSE06 gaps were within 0.1 eV of VASP's. Its effect on the slabs is untested. A slab of diamond, Si, Ge or a Si–Ge alloy has its far face, away from the interface, capped with hydrogen, which the counts of atoms include.", "warnings": ["Nothing tests whether the two crystals would react, or whether this interface could be grown. Other faces, endings or oxygen contents can give very different values."], "caution": "Some of these results are doubtful; see the notes after them.", "substrate": {"formula": "Ge", "space_group": "Fd-3m", "lattice_lengths_A": [5.658, 5.658, 5.658], "face": "(110)", "cells_in_the_ending": 1, "outer_planes_before_relaxing": "Ge₂, Ge₂ at 2.0 Å", "hse06_gap_eV": 0.67, "spin_orbit_coupling_included": true, "bare_ionisation_energy_eV": 4.73, "bare_electron_affinity_eV": 4.06}, "film": {"formula": "SiGe", "space_group": "F-43m", "lattice_lengths_A": [5.53, 5.53, 5.53], "face": "(110)", "cells_in_the_ending": 1, "outer_planes_before_relaxing": "SiGe, SiGe at 2.0 Å", "hse06_gap_eV": 1.01, "spin_orbit_coupling_included": true, "bare_ionisation_energy_eV": 5.2, "bare_electron_affinity_eV": 4.2}, "fit": "1 cell of SiGe(110) on 1 of Ge(110), with [1-10] along [1-10], in 22.6 Å² and 50 atoms; the film is strained by +2.3% and +2.3% in the plane and −1.2% along its normal", "values": {"valence_offset_eV": -0.45, "conduction_offset_eV": -0.12, "work_of_separation_J_per_m2": 2.87, "shortest_distance_across_A": 2.4, "interface_dipole_eV": 0.02, "alignment": "between types I and II, as the two conduction edges are nearly level"}, "standard_errors": {}, "definitions": {"valence_offset_eV": "The film's valence edge less the substrate's.", "conduction_offset_eV": "The film's conduction edge less the substrate's.", "work_of_separation_J_per_m2": "The energy to part the interface into two relaxed slabs, with the film still strained.", "shortest_distance_across_A": "The shortest distance between an atom of the substrate and one of the film.", "interface_dipole_eV": "How far joining raises the film's levels against the substrate's, from where a common vacuum level puts them."}, "search": ["the learned potential PET-MAD, with D3's dispersion, relaxed 32 placings, and has a work of separation of 2.90 J/m² for this one", "Ge ends, before relaxing and in one cell of its face, in Ge₂, Ge₂ at 2.0 Å", "SiGe ends, before relaxing and in one cell of its face, in SiGe, SiGe at 2.0 Å"], "other_endings": [], "bonding": "shortest distance across 2.40 Å (Si–Ge, the film's atom first); contacts within 1.17 times their covalent radii and 0.7 Å of both atoms' shortest: Si–Ge 4.4 per nm² at 2.40 Å, Ge–Ge 4.4 per nm² at 2.46 Å", "structure": {"cell_A": [[4.001, 0.0, 0.0], [0.0, 5.658, 0.0], [0.0, 0.0, 60.48]], "symbols": "Ge Ge Ge Ge Ge Ge Ge Ge Ge Ge Ge Ge Ge Ge Ge Ge Ge Ge Ge Ge Ge Ge H H Ge Si Ge Si Ge Si Ge Si Ge Si Ge Si Ge Si Ge Si Ge Si Ge Si Ge Si Ge Si H H", "substrate_atoms": 24, "positions_from_the_learned_potential_A": [[2.0, 4.23, 8.65], [0.0, 2.85, 8.65], [0.0, 1.42, 10.63], [2.0, 0.0, 10.63], [2.0, 4.25, 12.63], [0.0, 2.83, 12.63], [0.0, 1.41, 14.63], [2.0, 5.66, 14.63], [2.0, 4.24, 16.63], [0.0, 2.83, 16.63], [0.0, 1.41, 18.63], [2.0, 0.0, 18.63], [2.0, 4.24, 20.63], [0.0, 2.83, 20.63], [0.0, 1.41, 22.63], [2.0, 5.66, 22.63], [2.0, 4.24, 24.63], [4.0, 2.83, 24.63], [4.0, 1.42, 26.64], [2.0, 5.65, 26.63], [2.0, 4.24, 28.64], [4.0, 2.81, 28.66], [2.0, 5.14, 7.41], [0.01, 1.94, 7.41], [3.99, 2.89, 51.78], [1.99, 4.22, 51.8], [1.99, 0.03, 49.91], [3.99, 1.41, 49.91], [3.99, 2.85, 47.98], [1.99, 4.24, 47.98], [1.99, 0.02, 46.05], [3.99, 1.41, 46.05], [3.99, 2.85, 44.12], [1.99, 4.24, 44.12], [1.99, 0.02, 42.19], [3.99, 1.41, 42.19], [3.99, 2.85, 40.25], [1.99, 4.24, 40.25], [1.99, 0.02, 38.32], [3.99, 1.41, 38.32], [3.99, 2.85, 36.39], [1.99, 4.24, 36.39], [1.99, 0.02, 34.46], [3.99, 1.41, 34.46], [3.99, 2.85, 32.53], [1.99, 4.24, 32.53], [1.99, 0.04, 30.62], [3.99, 1.41, 30.6], [4.0, 2.04, 53.07], [2.0, 5.04, 53.04]], "relaxed_positions_A": [[2.0, 4.23, 8.65], [0.0, 2.85, 8.65], [0.0, 1.42, 10.63], [2.0, 0.0, 10.63], [2.0, 4.25, 12.63], [0.0, 2.83, 12.63], [0.0, 1.41, 14.63], [2.0, 5.66, 14.63], [2.0, 4.24, 16.63], [0.0, 2.83, 16.63], [0.0, 1.41, 18.63], [2.0, 0.0, 18.63], [2.0, 4.24, 20.63], [0.0, 2.83, 20.63], [0.0, 1.41, 22.63], [2.0, 5.66, 22.63], [2.0, 4.24, 24.63], [4.0, 2.82, 24.63], [4.0, 1.41, 26.63], [2.0, 5.65, 26.63], [2.0, 4.24, 28.63], [4.0, 2.81, 28.65], [2.0, 5.14, 7.41], [0.01, 1.94, 7.41], [4.0, 2.9, 51.81], [2.0, 4.23, 51.82], [2.0, 0.04, 49.93], [4.0, 1.42, 49.94], [4.0, 2.86, 48.0], [1.99, 4.25, 48.01], [1.99, 0.03, 46.07], [3.99, 1.42, 46.07], [3.99, 2.86, 44.14], [1.99, 4.25, 44.14], [1.99, 0.03, 42.21], [3.99, 1.42, 42.21], [3.99, 2.86, 40.28], [1.99, 4.25, 40.28], [1.99, 0.03, 38.35], [3.99, 1.42, 38.35], [3.99, 2.86, 36.41], [1.99, 4.25, 36.41], [1.99, 0.03, 34.48], [3.99, 1.42, 34.47], [3.99, 2.86, 32.53], [1.99, 4.25, 32.54], [1.99, 0.04, 30.61], [3.99, 1.42, 30.6], [4.0, 2.05, 53.1], [2.0, 5.06, 53.07]], "largest_force_eV_per_A": 0.014}, "notes_on_the_results": {"warnings": ["Alone, the slab of SiGe has states deep in its gap, as a face that isn't fully reconstructed does. Its bare levels, the dipole and the work may therefore be far from a real surface's."]}, "run_times": ["structure search with the learned potential PET-MAD and D3 (50 atoms): 115 s on 16 vCPUs (AMD EPYC).", "r²SCAN+rVV10 potentials and edges of a bulk crystal in our DFT code, 2 runs (2 atoms): 3 s each on 16 vCPUs (AMD EPYC).", "HSE06 band edges of a bulk crystal in our DFT code, 2 runs (2 atoms): 4 s each on 16 vCPUs (AMD EPYC).", "r²SCAN+rVV10 relaxation of a slab in our DFT code, 3 runs (24 to 50 atoms): 28 to 68 s each on 16 vCPUs (AMD EPYC).", "r²SCAN+rVV10 single point of a slab in our DFT code, 3 runs (24 to 50 atoms): 10 to 43 s each on 16 vCPUs (AMD EPYC, Intel Xeon)."]}